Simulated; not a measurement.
{"formula": "Y4Cu6MnS10", "space_group": "P-1", "property": "magnetic ground state among collinear orders", "method": {"name": "r²SCAN", "program": "dft", "known_error": "On insulators without a U in our tests, it told rightly whether a magnet has a net moment or is an antiferromagnet in 124 of 135, missed measured ordered moments by 0.4 μB on average, and gave an order to 9 of 22 that really have none. Its competing phases and elements may have used any of our builds. Put on one zero, their energies agreed within 0.13 meV per atom in nine of ten, but about one magnetic run in fifty ended in another state."}, "notes": ["The moments are spins alone, and a site's is that within a sphere whose radius is about 0.4 of its atom's shortest bond."], "caution": "Some of these results are doubtful; see the notes after them.", "structure": {"cell": {"a": 6.428, "b": 7.026, "c": 8.669, "alpha": 83.98, "beta": 74.39, "gamma": 89.97}, "sites": [["Y", "2i", 0.2252, 0.4301, 0.6668], ["Y", "2i", 0.4293, 0.0866, 0.257], ["Cu", "2i", 0.0687, 0.842, 0.5497], ["Cu", "2i", 0.1494, 0.3949, 0.0727], ["Cu", "2i", 0.2785, 0.6939, 0.1546], ["Mn", "1a", 0, 0, 0], ["S", "2i", 0.0293, 0.9075, 0.283], ["S", "2i", 0.1773, 0.4055, 0.3344], ["S", "2i", 0.2093, 0.6879, 0.9035], ["S", "2i", 0.3676, 0.198, 0.9174], ["S", "2i", 0.4276, 0.7711, 0.5006]], "relaxed_in": "r²SCAN", "starting_structure": "a guess, made by putting other elements into another crystal's structure, and relaxing or resizing it with learned potentials"}, "values": {"magnetic_order": "antiferromagnetic", "kind_of_order_is_decided_in_this_method": true, "net_moment_μB_per_formula_unit": 0.0, "site_moments_μB": {"Mn": [4.29, -4.29]}, "list_of_orders": [{"order": "the ground state's order (spins opposed in all of the Mn–Mn pairs at 6.43 Å, all at 7.03 Å and all at 8.67 Å)", "energy_meV_per_magnetic_atom": -3.8}, {"order": "spins opposed in none of the Mn–Mn pairs at 6.43 Å, all at 7.03 Å and all at 8.67 Å", "energy_meV_per_magnetic_atom": -3.2}, {"order": "spins opposed in all of the Mn–Mn pairs at 6.43 Å, all at 7.03 Å and none at 8.67 Å", "energy_meV_per_magnetic_atom": -2.4}, {"order": "spins opposed in none of the Mn–Mn pairs at 6.43 Å, none at 7.03 Å and all at 8.67 Å", "energy_meV_per_magnetic_atom": -2.4}, {"order": "parallel spins", "energy_meV_per_magnetic_atom": 0}]}, "ground_state": {"method": "r²SCAN", "program": "dft", "energy_above_hull_meV_per_atom": 24}, "notes_on_the_results": {"notes": ["By their coarse meshes of k-points, the list's energies can be several meV off.", "Spins are opposed in all of the Mn–Mn pairs at 6.43 Å and in all at 7.03 Å. The spins form alternating (111) layers, 4.6 Å apart. With its spins parallel, the net moment is 5.00 μB per formula unit, which counts the spin outside the spheres too.", "This is the lowest state found from eight collinear starts. The list's distances and energies, per Mn, are from rougher runs with fewer k-points, on the structure relaxed from parallel spins. With the full k-points, and relaxed only where that promised a gain, this state lies 3.8 meV per Mn below parallel spins. Relaxing this order promised next to no gain, so its structure is the one to which the parallel start relaxed. The list leaves out further states, from −2.3 up.", "Without a U, the gap in r²SCAN of a compound with moments on an open d shell can be several times too narrow."]}}